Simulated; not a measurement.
{"material": "Fm-3m CrN(100) on P-4m2 AlGaAs₂(100) [zincblende (110)]", "family": "junctions of semiconductors and insulators", "design": {"substrate": "AlGaAs2", "film": "CrN", "fit": 1}, "method": "One abrupt interface between two stoichiometric slabs in vacuum, at 0 K, with the film strained to the substrate. Indices are on the axes of each space group's standard setting. Each crystal was relaxed beforehand in r²SCAN+rVV10 in VASP. The learned potential PET-MAD ranked its faces and endings, and with D3 chose the arrangement, and but for magnetic metals and some other magnets set the film's thinning and inner displacements and each slab's far face, which DFT holds as they are. r²SCAN+rVV10 in our DFT code (PAW, 480 eV, dipole correction) relaxed up to 6 Å on each side of the interface, and the same atoms of each slab alone, for up to three pairs of endings. The values are those of the pair with the highest work of separation less the cost of its two cuts, which is the potential's less what the bare slabs gain in DFT. Band edges are those of the unstrained bulk crystals in HSE06, plus any spin–orbit shift from r²SCAN in VASP, lined up by the atoms' potentials in each slab's middle, and followed to the interface along any field there.", "check_against_measurements": {"summary": "The valence offsets were compared with published measurements on 103 pairs, whatever face was measured, and the conduction offsets on 40, many of them derived from measured gaps. They were 0.91 and 0.93 eV off (root mean square). Half of the valence offsets were within 0.38 eV, but 19 missed by over 1 eV, and the worst by 3.9 eV. Sorted afterwards, those with a face that is said to be made neutral by a partly filled plane, or with a warning of a field, did no better than predicting no change, and those with a gap of over 6 eV were about 1.2 eV off. The work and the dipole are unchecked. About a fifth of the library was added after this comparison: most of its magnets, ordered alloys and semimetals, every crystal of over 24 atoms, and those with Pr, Nd or a noble gas.", "properties": {"valence offset": {"bar": "missed, with a mean error in a change of 0.92 eV, against a bar of 0.35 and 1.76 for predicting no change", "least_change_taken_as_resolved": "0.95 eV"}, "conduction offset": {"bar": "missed, with a mean error in a change of 0.70 eV, against a bar of 0.35 and 1.42 for predicting no change", "least_change_taken_as_resolved": "0.95 eV"}}}, "known_limit": "Our DFT code often warns that a k-mesh, which is shifted off Γ, lacks the crystal's symmetry. For 107 bulk crystals with that warning, the HSE06 gaps were within 0.1 eV of VASP's. Its effect on the slabs is untested.", "warnings": ["Real CrN has another antiferromagnetic order than this one.", "HSE06 can miss a magnet's gap by over 1 eV. It makes those of iron(III)'s and chromium(III)'s oxides too wide, and those of manganese(II)'s compounds too narrow.", "Under this face, AlGaAs₂'s ordered cell has planes with unlike shares of Ga and Al, where a random alloy's are alike. So its bare levels and the values belong to this ordering and ending, and needn't be the alloy's.", "AlGaAs₂ is a small ordered cell, which stands for a crystal whose mixed atoms are usually disordered. Its gap and band edges may differ from a random one's by a few tenths of an eV.", "Nothing tests how far the two crystals would react in time, or whether this interface could be grown. Other faces, endings or oxygen contents can give very different values."], "caution": "Some of these results are doubtful; see the notes after them.", "substrate": {"formula": "AlGaAs2", "space_group": "P-4m2", "lattice_lengths_A": [3.996, 3.996, 5.672], "face": "(100)", "cells_in_the_ending": 1, "outer_planes_before_relaxing": "AlAs, GaAs at 2.0 Å", "on_the_relaxed_bare_face": "each element's outermost atom lies at a depth of 0.0 Å for As, 0.7 Å for Al and 2.1 Å for Ga", "hse06_gap_eV": 1.75, "r2scan_rvv10_gap_without_spin_orbit_coupling_eV": 1.46, "spin_orbit_coupling_included": true, "bare_ionisation_energy_eV": 5.42, "bare_electron_affinity_eV": 3.67}, "film": {"formula": "CrN", "space_group": "Fm-3m", "lattice_lengths_A": [4.15, 4.15, 4.15], "face": "(100)", "cells_in_the_ending": 1, "outer_planes_before_relaxing": "Cr₂N₂, Cr₂N₂ at 2.1 Å", "on_the_relaxed_bare_face": "each element's outermost atom lies at a depth of 0.0 Å for N and 0.1 Å for Cr", "space_group_note": "The group is that without the spins. The cell was relaxed in a magnetic order of lower symmetry.", "note": "The lattice lengths are the unstrained crystal's, and the bare levels the strained film's.", "hse06_gap_eV": 1.62, "r2scan_rvv10_gap_without_spin_orbit_coupling_eV": 0.29, "spin_orbit_coupling_included": false, "bare_ionisation_energy_eV": 4.89, "bare_electron_affinity_eV": 3.27}, "fit": "4 cells of CrN(100) on 3 of AlGaAs₂(100), with [01-1] along [001], in 68.0 Å² and 248 atoms; the film is strained by +0.4% and −1.6% in the plane and +0.7% along its normal", "values": {"valence_offset_eV": -0.71, "conduction_offset_eV": -0.84, "work_of_separation_J_per_m2": 0.95, "shortest_distance_across_A": 2.0, "interface_dipole_eV": -1.23, "alignment": "staggered (type II), with the lower conduction edge in CrN and the higher valence edge in AlGaAs₂"}, "standard_errors": {"work_of_separation_J_per_m2": 0.13, "valence_offset_eV": 0.33, "conduction_offset_eV": 0.33, "interface_dipole_eV": 0.28, "shortest_distance_across_A": 0.28}, "definitions": {"valence_offset_eV": "The film's valence edge less the substrate's.", "conduction_offset_eV": "The film's conduction edge less the substrate's.", "work_of_separation_J_per_m2": "The energy to part the interface into two relaxed slabs, with the film still strained.", "shortest_distance_across_A": "The shortest distance between an atom of the substrate and one of the film.", "interface_dipole_eV": "How far joining raises the film's levels against the substrate's, from where a common vacuum level puts them.", "standard_errors": "Rough allowances for tied endings, a field in a slab, charge in r²SCAN's bands or a semimetal's gap on the k-mesh. They aren't statistical, and leave out the method's own error."}, "search": ["the learned potential PET-MAD, with D3's dispersion, relaxed 32 placings of 2 pairs of endings, and has a work of separation of 0.40 J/m² for this one", "AlGaAs₂ ends, before relaxing and in one cell of its face, in AlAs, GaAs at 2.0 Å", "CrN ends, before relaxing and in one cell of its face, in Cr₂N₂, Cr₂N₂ at 2.1 Å", "AlGaAs₂'s indices are on its ordered cell's axes, and its (100) is the (110) face of its parent zincblende", "the potential has no spin, and was given Al in place of Cr", "in the search, magnetic CrN kept its bulk's structure throughout"], "other_endings": ["in the same DFT with AlGaAs₂ ending in GaAs, AlAs at 2.0 Å, which ranks 0.25 J/m² behind: valence offset −0.05 eV, conduction offset −0.18 eV, dipole −0.67 eV and work of separation 0.70 J/m², with a bare ionisation energy of 5.51 eV for AlGaAs₂ and Cr–As nearest across (its joined cell's furthest atom, of Ga, moved 0.51 Å; less sure, for next to no gap in the joined cell)", "another pair of endings ties with the first, in this ranking or in the potential's alone, so its values could have come first"], "bonding": "shortest distance across 2.00 Å (N–Al, the film's atom first); contacts within 1.17 times their covalent radii and 0.7 Å of both atoms' shortest: N–Al 2.9 per nm² at 2.00–2.01 Å, Cr–As 4.4 per nm² at 2.50–2.59 Å, Cr–Al 1.5 per nm² at 2.78 Å", "magnetism": ["bulk CrN is antiferromagnetic, with 2.8 µB on Cr, which came lowest from 3 collinear starts in VASP's r²SCAN before it was relaxed, by 23 meV for each magnetic atom; longer and non-collinear orders weren't tried, and the real crystal's may differ", "in our DFT code's spheres, which differ from VASP's, its magnetic atoms nearest the interface have 2.2 to 2.4 µB on Cr, against 2.3 µB on Cr at the bare face; inside the slab they have 2.3 to 2.4 µB on Cr", "CrN's cells are counted as magnetic ones, and its slab's moments needn't cancel", "with spins started as in the bulk, the joined cell has 0.3 µB, and its parts 0.0"], "moments_of_the_structures_atoms_bohr_magnetons": [0.0, -0.0, -0.0, -0.0, 0.0, -0.0, -0.0, 0.0, 0.0, -0.0, -0.0, 0.0, 0.0, -0.0, -0.0, 0.0, 0.0, -0.0, 0.0, 0.0, 0.0, -0.0, -0.0, 0.03, 0.0, -0.0, -0.0, -0.0, 0.0, -0.0, -0.0, 0.0, 0.0, -0.0, -0.0, 0.0, 0.0, -0.0, -0.0, 0.0, 0.0, -0.0, 0.0, 0.0, -0.0, -0.0, -0.0, 0.02, 0.0, 0.0, 0.0, -0.0, 0.0, 0.0, 0.0, 0.0, 0.0, 0.0, 0.0, 0.0, 0.0, 0.0, 0.0, 0.0, 0.0, 0.0, 0.0, 0.0, 0.0, 0.02, 0.08, 0.03, 2.4, -0.01, -2.4, 0.0, 2.33, 0.04, -2.33, -0.04, 2.35, -0.0, -2.35, 0.0, 2.35, -0.0, -2.35, 0.0, 2.35, 0.0, -2.35, -0.0, 2.35, 0.0, -2.35, -0.0, 2.35, 0.0, -2.35, -0.0, 2.31, 0.0, -2.31, -0.01, 2.32, 0.0, -2.28, -0.01, 2.24, 0.01, -2.21, 0.01, 2.23, -0.0, -2.31, -0.03, 2.4, -0.01, -2.4, 0.0, 2.33, 0.04, -2.33, -0.04, 2.35, -0.0, -2.35, 0.0, 2.35, -0.0, -2.35, 0.0, 2.35, 0.0, -2.35, -0.0, 2.35, 0.0, -2.35, -0.0, 2.35, 0.0, -2.35, -0.0, 2.31, 0.0, -2.31, -0.0, 2.33, 0.0, -2.33, -0.01, 2.24, -0.03, -2.21, -0.0, 2.41, -0.0, -2.34, -0.03, 2.4, -0.01, -2.4, 0.01, 2.33, 0.04, -2.33, -0.04, 2.35, -0.0, -2.35, 0.0, 2.35, -0.0, -2.35, 0.0, 2.35, 0.0, -2.35, -0.0, 2.35, -0.0, -2.35, -0.0, 2.35, -0.0, -2.35, -0.0, 2.35, -0.0, -2.34, 0.0, 2.34, -0.0, -2.34, 0.01, 2.27, -0.03, -2.32, 0.0, 2.22, -0.0, -2.32, -0.01, 2.4, -0.01, -2.4, 0.01, 2.33, 0.04, -2.33, -0.04, 2.35, -0.0, -2.35, 0.0, 2.35, -0.0, -2.35, 0.0, 2.35, 0.0, -2.35, -0.0, 2.35, 0.0, -2.35, -0.0, 2.35, -0.0, -2.35, -0.0, 2.35, 0.0, -2.34, -0.0, 2.33, -0.0, -2.33, 0.01, 2.27, -0.03, -2.32, -0.0, 2.3, -0.0, -2.31, -0.01], "structure": {"cell_A": [[0.0, 5.672, 0.0], [-11.988, 0.0, 0.0], [0.0, 0.0, 60.48]], "symbols": "Ga As Al As Ga As Al As Ga As Al As Ga As Al As Ga As Al As Ga As Al As Ga As Al As Ga As Al As Ga As Al As Ga As Al As Ga As Al As Ga As Al As Ga As Al As Ga As Al As Ga As Al As Ga As Al As Ga As Al As Ga As Al As Cr N Cr N Cr N Cr N Cr N Cr N Cr N Cr N Cr N Cr N Cr N Cr N Cr N Cr N Cr N Cr N Cr N Cr N Cr N Cr N Cr N Cr N Cr N Cr N Cr N Cr N Cr N Cr N Cr N Cr N Cr N Cr N Cr N Cr N Cr N Cr N Cr N Cr N Cr N Cr N Cr N Cr N Cr N Cr N Cr N Cr N Cr N Cr N Cr N Cr N Cr N Cr N Cr N Cr N Cr N Cr N Cr N Cr N Cr N Cr N Cr N Cr N Cr N Cr N Cr N Cr N Cr N Cr N Cr N Cr N Cr N Cr N Cr N Cr N Cr N Cr N Cr N Cr N Cr N Cr N Cr N Cr N Cr N Cr N Cr N Cr N Cr N Cr N", "substrate_atoms": 72, "positions_from_the_learned_potential_A": [[-7.99, 5.25, 7.82], [-6.0, 4.08, 7.13], [-5.99, 2.85, 9.26], [-7.99, 1.43, 9.38], [-7.99, 5.65, 11.38], [-5.99, 4.22, 11.34], [-5.99, 2.84, 13.36], [-7.99, 1.42, 13.36], [-7.99, 0.0, 15.36], [-5.99, 4.25, 15.36], [-5.99, 2.84, 17.35], [-7.99, 1.42, 17.35], [-7.99, 0.0, 19.35], [-5.99, 4.25, 19.35], [-5.99, 2.84, 21.35], [-7.99, 1.42, 21.35], [-7.99, 0.0, 23.35], [-5.99, 4.25, 23.35], [-5.99, 2.83, 25.32], [-8.0, 1.41, 25.36], [-7.97, 0.03, 27.4], [-5.99, 4.27, 27.33], [-5.98, 2.49, 28.93], [-7.97, 1.27, 29.53], [-4.0, 5.25, 7.82], [-2.0, 4.08, 7.13], [-2.0, 2.85, 9.26], [-4.0, 1.43, 9.38], [-3.99, 5.65, 11.38], [-2.0, 4.22, 11.34], [-2.0, 2.84, 13.36], [-4.0, 1.42, 13.36], [-4.0, 0.0, 15.36], [-2.0, 4.25, 15.36], [-2.0, 2.84, 17.35], [-4.0, 1.42, 17.35], [-4.0, 0.0, 19.35], [-2.0, 4.25, 19.35], [-2.0, 2.84, 21.35], [-4.0, 1.42, 21.35], [-4.0, 0.0, 23.35], [-2.0, 4.25, 23.35], [-2.0, 2.83, 25.32], [-4.0, 1.41, 25.37], [-4.0, 0.02, 27.41], [-2.01, 4.27, 27.32], [-2.02, 2.48, 28.93], [-4.0, 1.27, 29.54], [-0.0, 5.25, 7.82], [-9.99, 4.08, 7.13], [-9.99, 2.85, 9.26], [-0.0, 1.43, 9.38], [-11.98, 5.65, 11.38], [-9.99, 4.22, 11.34], [-9.99, 2.84, 13.36], [0.0, 1.42, 13.36], [0.0, 0.0, 15.36], [-9.99, 4.25, 15.36], [-9.99, 2.84, 17.35], [0.0, 1.42, 17.35], [0.0, 0.0, 19.35], [-9.99, 4.25, 19.35], [-9.99, 2.84, 21.35], [0.0, 1.42, 21.35], [0.0, 0.0, 23.35], [-9.99, 4.25, 23.35], [-9.99, 2.84, 25.33], [-0.0, 1.42, 25.35], [-0.02, 0.03, 27.4], [-9.99, 4.28, 27.34], [-9.99, 2.44, 28.91], [-0.03, 1.27, 29.54], [-9.98, 1.94, 53.35], [-8.48, 0.53, 53.35], [-9.98, 4.78, 53.35], [-8.48, 3.36, 53.35], [-8.48, 0.42, 51.26], [-9.98, 4.68, 51.26], [-8.48, 3.26, 51.26], [-9.98, 1.84, 51.26], [-9.98, 4.57, 49.18], [-8.48, 3.16, 49.18], [-9.98, 1.74, 49.18], [-8.48, 0.32, 49.18], [-8.48, 3.05, 47.09], [-9.98, 1.64, 47.09], [-8.48, 0.22, 47.09], [-9.98, 4.47, 47.09], [-9.98, 1.53, 45.0], [-8.48, 0.12, 45.0], [-9.98, 4.37, 45.0], [-8.48, 2.95, 45.0], [-8.48, 0.01, 42.92], [-9.98, 4.27, 42.92], [-8.48, 2.85, 42.92], [-9.98, 1.43, 42.92], [-9.98, 4.16, 40.83], [-8.48, 2.75, 40.83], [-9.98, 1.33, 40.83], [-8.48, 5.58, 40.83], [-8.48, 2.64, 38.74], [-9.98, 1.22, 38.74], [-8.48, 5.48, 38.74], [-9.98, 4.06, 38.74], [-9.98, 1.12, 36.66], [-8.48, 5.38, 36.66], [-9.98, 3.96, 36.66], [-8.48, 2.54, 36.66], [-8.48, 5.27, 34.57], [-9.98, 3.86, 34.57], [-8.48, 2.44, 34.57], [-9.98, 1.02, 34.57], [-6.99, 3.75, 32.48], [-8.48, 2.33, 32.48], [-6.99, 0.92, 32.48], [-8.48, 5.17, 32.48], [-0.99, 1.94, 53.35], [-11.48, 0.53, 53.35], [-0.99, 4.78, 53.35], [-11.48, 3.36, 53.35], [-11.48, 0.42, 51.26], [-0.99, 4.68, 51.26], [-11.48, 3.26, 51.26], [-0.99, 1.84, 51.26], [-0.99, 4.57, 49.18], [-11.48, 3.16, 49.18], [-0.99, 1.74, 49.18], [-11.48, 0.32, 49.18], [-11.48, 3.05, 47.09], [-0.99, 1.64, 47.09], [-11.48, 0.22, 47.09], [-0.99, 4.47, 47.09], [-0.99, 1.53, 45.0], [-11.48, 0.12, 45.0], [-0.99, 4.37, 45.0], [-11.48, 2.95, 45.0], [-11.48, 0.01, 42.92], [-0.99, 4.27, 42.92], [-11.48, 2.85, 42.92], [-0.99, 1.43, 42.92], [-0.99, 4.16, 40.83], [-11.48, 2.75, 40.83], [-0.99, 1.33, 40.83], [-11.48, 5.58, 40.83], [-11.48, 2.64, 38.74], [-0.99, 1.22, 38.74], [-11.48, 5.48, 38.74], [-0.99, 4.06, 38.74], [-0.99, 1.12, 36.66], [-11.48, 5.38, 36.66], [-0.99, 3.96, 36.66], [-11.48, 2.54, 36.66], [-11.48, 5.27, 34.57], [-0.99, 3.86, 34.57], [-11.48, 2.44, 34.57], [-0.99, 1.02, 34.57], [-9.98, 3.75, 32.48], [-11.48, 2.33, 32.48], [-9.98, 0.92, 32.48], [-11.48, 5.17, 32.48], [-3.99, 1.94, 53.35], [-2.49, 0.53, 53.35], [-3.99, 4.78, 53.35], [-2.49, 3.36, 53.35], [-2.49, 0.42, 51.26], [-3.99, 4.68, 51.26], [-2.49, 3.26, 51.26], [-3.99, 1.84, 51.26], [-3.99, 4.57, 49.18], [-2.49, 3.16, 49.18], [-3.99, 1.74, 49.18], [-2.49, 0.32, 49.18], [-2.49, 3.05, 47.09], [-3.99, 1.64, 47.09], [-2.49, 0.22, 47.09], [-3.99, 4.47, 47.09], [-3.99, 1.53, 45.0], [-2.49, 0.12, 45.0], [-3.99, 4.37, 45.0], [-2.49, 2.95, 45.0], [-2.49, 0.01, 42.92], [-3.99, 4.27, 42.92], [-2.49, 2.85, 42.92], [-3.99, 1.43, 42.92], [-3.99, 4.16, 40.83], [-2.49, 2.75, 40.83], [-3.99, 1.33, 40.83], [-2.49, 5.58, 40.83], [-2.49, 2.64, 38.74], [-3.99, 1.22, 38.74], [-2.49, 5.48, 38.74], [-3.99, 4.06, 38.74], [-3.99, 1.12, 36.66], [-2.49, 5.38, 36.66], [-3.99, 3.96, 36.66], [-2.49, 2.54, 36.66], [-2.49, 5.27, 34.57], [-3.99, 3.86, 34.57], [-2.49, 2.44, 34.57], [-3.99, 1.02, 34.57], [-0.99, 3.75, 32.48], [-2.49, 2.33, 32.48], [-0.99, 0.92, 32.48], [-2.49, 5.17, 32.48], [-6.99, 1.94, 53.35], [-5.49, 0.53, 53.35], [-6.99, 4.78, 53.35], [-5.49, 3.36, 53.35], [-5.49, 0.42, 51.26], [-6.99, 4.68, 51.26], [-5.49, 3.26, 51.26], [-6.99, 1.84, 51.26], [-6.99, 4.57, 49.18], [-5.49, 3.16, 49.18], [-6.99, 1.74, 49.18], [-5.49, 0.32, 49.18], [-5.49, 3.05, 47.09], [-6.99, 1.64, 47.09], [-5.49, 0.22, 47.09], [-6.99, 4.47, 47.09], [-6.99, 1.53, 45.0], [-5.49, 0.12, 45.0], [-6.99, 4.37, 45.0], [-5.49, 2.95, 45.0], [-5.49, 0.01, 42.92], [-6.99, 4.27, 42.92], [-5.49, 2.85, 42.92], [-6.99, 1.43, 42.92], [-6.99, 4.16, 40.83], [-5.49, 2.75, 40.83], [-6.99, 1.33, 40.83], [-5.49, 5.58, 40.83], [-5.49, 2.64, 38.74], [-6.99, 1.22, 38.74], [-5.49, 5.48, 38.74], [-6.99, 4.06, 38.74], [-6.99, 1.12, 36.66], [-5.49, 5.38, 36.66], [-6.99, 3.96, 36.66], [-5.49, 2.54, 36.66], [-5.49, 5.27, 34.57], [-6.99, 3.86, 34.57], [-5.49, 2.44, 34.57], [-6.99, 1.02, 34.57], [-3.99, 3.75, 32.48], [-5.49, 2.33, 32.48], [-3.99, 0.92, 32.48], [-5.49, 5.17, 32.48]], "relaxed_positions_A": [[-7.99, 5.25, 7.82], [-6.0, 4.08, 7.13], [-5.99, 2.85, 9.26], [-7.99, 1.43, 9.38], [-7.99, 5.65, 11.38], [-5.99, 4.22, 11.34], [-5.99, 2.84, 13.36], [-7.99, 1.42, 13.36], [-7.99, 0.0, 15.36], [-5.99, 4.25, 15.36], [-5.99, 2.84, 17.35], [-7.99, 1.42, 17.35], [-7.99, 0.0, 19.35], [-5.99, 4.25, 19.35], [-5.99, 2.84, 21.35], [-7.99, 1.42, 21.35], [-7.99, 0.0, 23.35], [-5.99, 4.25, 23.35], [-6.0, 2.8, 25.38], [-7.99, 1.38, 25.36], [-7.92, -0.08, 27.35], [-5.98, 4.1, 27.49], [-5.85, 2.52, 29.52], [-7.97, 1.33, 29.32], [-4.0, 5.25, 7.82], [-2.0, 4.08, 7.13], [-2.0, 2.85, 9.26], [-4.0, 1.43, 9.38], [-3.99, 5.65, 11.38], [-2.0, 4.22, 11.34], [-2.0, 2.84, 13.36], [-4.0, 1.42, 13.36], [-4.0, 0.0, 15.36], [-2.0, 4.25, 15.36], [-2.0, 2.84, 17.35], [-4.0, 1.42, 17.35], [-4.0, 0.0, 19.35], [-2.0, 4.25, 19.35], [-2.0, 2.84, 21.35], [-4.0, 1.42, 21.35], [-4.0, 0.0, 23.35], [-2.0, 4.25, 23.35], [-1.99, 2.8, 25.38], [-3.99, 1.39, 25.33], [-3.99, -0.21, 27.18], [-2.0, 4.1, 27.49], [-2.13, 2.52, 29.52], [-3.99, 1.11, 29.17], [-0.0, 5.25, 7.82], [-9.99, 4.08, 7.13], [-9.99, 2.85, 9.26], [-0.0, 1.43, 9.38], [-11.98, 5.65, 11.38], [-9.99, 4.22, 11.34], [-9.99, 2.84, 13.36], [0.0, 1.42, 13.36], [0.0, 0.0, 15.36], [-9.99, 4.25, 15.36], [-9.99, 2.84, 17.35], [0.0, 1.42, 17.35], [0.0, 0.0, 19.35], [-9.99, 4.25, 19.35], [-9.99, 2.84, 21.35], [0.0, 1.42, 21.35], [0.0, 0.0, 23.35], [-9.99, 4.25, 23.35], [-9.99, 2.8, 25.35], [-0.0, 1.38, 25.36], [-0.07, -0.08, 27.34], [-9.99, 4.25, 27.34], [-9.99, 2.74, 29.25], [-0.01, 1.32, 29.32], [-9.99, 2.01, 52.61], [-8.49, 0.59, 52.61], [-9.99, 4.85, 52.61], [-8.49, 3.43, 52.61], [-8.49, 0.49, 50.53], [-9.99, 4.75, 50.53], [-8.49, 3.33, 50.53], [-9.99, 1.91, 50.53], [-9.99, 4.64, 48.44], [-8.49, 3.23, 48.44], [-9.99, 1.81, 48.44], [-8.49, 0.39, 48.44], [-8.49, 3.12, 46.35], [-9.99, 1.7, 46.35], [-8.49, 0.29, 46.35], [-9.99, 4.54, 46.35], [-9.99, 1.6, 44.27], [-8.49, 0.18, 44.27], [-9.99, 4.44, 44.27], [-8.49, 3.02, 44.27], [-8.49, 0.08, 42.18], [-9.99, 4.34, 42.18], [-8.49, 2.92, 42.18], [-9.99, 1.5, 42.18], [-9.99, 4.23, 40.09], [-8.49, 2.81, 40.09], [-9.99, 1.4, 40.09], [-8.49, 5.65, 40.09], [-8.49, 2.71, 38.01], [-9.99, 1.29, 38.01], [-8.49, 5.55, 38.01], [-9.99, 4.13, 38.01], [-9.99, 1.19, 35.96], [-8.48, 5.44, 35.98], [-9.99, 4.02, 35.96], [-8.48, 2.6, 35.99], [-8.5, 5.33, 33.9], [-9.99, 3.92, 33.94], [-8.49, 2.49, 33.9], [-9.99, 1.08, 33.88], [-7.05, 3.87, 31.89], [-8.5, 2.42, 31.94], [-7.1, 0.96, 31.73], [-8.53, 5.22, 31.91], [-0.99, 2.01, 52.61], [-11.48, 0.59, 52.61], [-0.99, 4.85, 52.61], [-11.48, 3.43, 52.61], [-11.48, 0.49, 50.53], [-0.99, 4.75, 50.53], [-11.48, 3.33, 50.53], [-0.99, 1.91, 50.53], [-0.99, 4.64, 48.44], [-11.48, 3.23, 48.44], [-0.99, 1.81, 48.44], [-11.48, 0.39, 48.44], [-11.48, 3.12, 46.35], [-0.99, 1.7, 46.35], [-11.48, 0.29, 46.35], [-0.99, 4.54, 46.35], [-0.99, 1.6, 44.27], [-11.48, 0.18, 44.27], [-0.99, 4.44, 44.27], [-11.48, 3.02, 44.27], [-11.48, 0.08, 42.18], [-0.99, 4.34, 42.18], [-11.48, 2.92, 42.18], [-0.99, 1.5, 42.18], [-0.99, 4.23, 40.09], [-11.48, 2.81, 40.09], [-0.99, 1.4, 40.09], [-11.48, 5.65, 40.09], [-11.48, 2.71, 38.01], [-0.99, 1.29, 38.01], [-11.48, 5.55, 38.01], [-0.99, 4.13, 38.01], [-0.99, 1.19, 35.93], [-11.49, 5.44, 35.98], [-1.01, 4.03, 35.96], [-11.49, 2.6, 35.98], [-11.48, 5.33, 33.89], [-1.01, 3.94, 33.85], [-11.47, 2.49, 33.9], [-1.01, 1.09, 33.86], [-9.98, 3.8, 31.82], [-11.45, 2.42, 31.94], [-9.99, 0.98, 31.85], [-11.46, 5.22, 31.91], [-3.99, 2.01, 52.61], [-2.49, 0.59, 52.61], [-3.99, 4.85, 52.61], [-2.49, 3.43, 52.61], [-2.49, 0.49, 50.53], [-3.99, 4.75, 50.53], [-2.49, 3.33, 50.53], [-3.99, 1.91, 50.53], [-3.99, 4.64, 48.44], [-2.49, 3.23, 48.44], [-3.99, 1.81, 48.44], [-2.49, 0.39, 48.44], [-2.49, 3.12, 46.35], [-3.99, 1.7, 46.35], [-2.49, 0.29, 46.35], [-3.99, 4.54, 46.35], [-3.99, 1.6, 44.27], [-2.49, 0.18, 44.27], [-3.99, 4.44, 44.27], [-2.49, 3.02, 44.27], [-2.49, 0.08, 42.18], [-3.99, 4.34, 42.18], [-2.49, 2.92, 42.18], [-3.99, 1.5, 42.18], [-3.99, 4.23, 40.09], [-2.49, 2.81, 40.09], [-3.99, 1.4, 40.09], [-2.49, 5.65, 40.09], [-2.49, 2.71, 38.01], [-3.99, 1.29, 38.01], [-2.49, 5.55, 38.01], [-3.99, 4.13, 38.01], [-3.99, 1.19, 35.92], [-2.5, 5.44, 35.96], [-3.99, 4.03, 35.94], [-2.5, 2.61, 35.9], [-2.5, 5.37, 33.83], [-3.99, 3.91, 33.77], [-2.49, 2.5, 33.83], [-3.99, 1.11, 33.82], [-0.94, 3.87, 31.89], [-2.39, 2.5, 31.51], [-0.89, 0.97, 31.73], [-2.49, 5.26, 31.82], [-6.99, 2.01, 52.61], [-5.49, 0.59, 52.61], [-6.99, 4.85, 52.61], [-5.49, 3.43, 52.61], [-5.49, 0.49, 50.53], [-6.99, 4.75, 50.53], [-5.49, 3.33, 50.53], [-6.99, 1.91, 50.53], [-6.99, 4.64, 48.44], [-5.49, 3.23, 48.44], [-6.99, 1.81, 48.44], [-5.49, 0.39, 48.44], [-5.49, 3.12, 46.35], [-6.99, 1.7, 46.35], [-5.49, 0.29, 46.35], [-6.99, 4.54, 46.35], [-6.99, 1.6, 44.27], [-5.49, 0.18, 44.27], [-6.99, 4.44, 44.27], [-5.49, 3.02, 44.27], [-5.49, 0.08, 42.18], [-6.99, 4.34, 42.18], [-5.49, 2.92, 42.18], [-6.99, 1.5, 42.18], [-6.99, 4.23, 40.09], [-5.49, 2.81, 40.09], [-6.99, 1.4, 40.09], [-5.49, 5.65, 40.09], [-5.49, 2.71, 38.01], [-6.99, 1.29, 38.01], [-5.49, 5.55, 38.01], [-6.99, 4.13, 38.01], [-6.99, 1.19, 35.93], [-5.48, 5.44, 35.96], [-6.98, 4.03, 35.96], [-5.48, 2.61, 35.9], [-5.49, 5.37, 33.84], [-6.97, 3.94, 33.85], [-5.49, 2.5, 33.84], [-6.98, 1.09, 33.87], [-3.99, 3.89, 31.78], [-5.56, 2.51, 31.51], [-4.0, 0.89, 31.66], [-5.52, 5.26, 31.82]], "largest_force_eV_per_A": 0.43}, "notes_on_the_results": {"warnings": ["The joined cell has next to no gap in r²SCAN, so the offsets depend on how the states there are filled.", "Relaxation hadn't settled in the joined cell (0.43 eV/Å)."]}, "run_times": ["structure search with the learned potential PET-MAD and D3 (248 atoms): 397 s on 16 vCPUs (AMD EPYC).", "r²SCAN+rVV10 potentials and edges of a bulk crystal in our DFT code, 2 runs (4 atoms): 5 to 7 s each on 16 vCPUs (AMD EPYC, Intel Xeon).", "HSE06 band edges of a bulk crystal in our DFT code, 2 runs (4 atoms): 9 to 26 s each on 16 vCPUs (AMD EPYC, Intel Xeon).", "r²SCAN+rVV10 relaxation of a slab in our DFT code, 6 runs (248 atoms): 1,349 to 4,181 s each on 60 vCPUs (Intel Xeon).", "r²SCAN+rVV10 single point of a slab in our DFT code, 2 runs (248 atoms): 448 to 659 s each on 60 vCPUs (Intel Xeon).", "r²SCAN+rVV10 relaxation of a slab in our DFT code, 3 runs (72 to 176 atoms): 83 to 1,029 s each on 16 vCPUs (Intel Xeon).", "r²SCAN+rVV10 single point of a slab in our DFT code, 3 runs (72 to 176 atoms): 45 to 127 s each on 16 vCPUs (Intel Xeon)."]}